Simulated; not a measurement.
{"material": "C222₁ BaNb₂O₆(010) on F-43m LuNiSb(110)", "family": "junctions of semiconductors and insulators", "design": {"substrate": "LuNiSb", "film": "BaNb2O6", "fit": 1}, "method": "One abrupt interface between two stoichiometric slabs in vacuum, at 0 K, with the film strained to the substrate. Indices are on the axes of each space group's standard setting. Each crystal was relaxed beforehand in r²SCAN+rVV10 in VASP. The learned potential PET-MAD ranked its faces and endings, and with D3 chose the arrangement, and but for magnetic metals and some other magnets set the film's thinning and inner displacements and each slab's far face, which DFT holds as they are. r²SCAN+rVV10 in our DFT code (PAW, 480 eV, dipole correction) relaxed up to 6 Å on each side of the interface, and the same atoms of each slab alone, for up to three pairs of endings. The values are those of the pair with the highest work of separation less the cost of its two cuts, which is the potential's less what the bare slabs gain in DFT. Band edges are those of the unstrained bulk crystals in HSE06, plus any spin–orbit shift from r²SCAN in VASP, lined up by the atoms' potentials in each slab's middle, and followed to the interface along any field there.", "check_against_measurements": {"summary": "The valence offsets were compared with published measurements on 103 pairs, whatever face was measured, and the conduction offsets on 40, many of them derived from measured gaps. They were 0.91 and 0.93 eV off (root mean square). Half of the valence offsets were within 0.38 eV, but 19 missed by over 1 eV, and the worst by 3.9 eV. Sorted afterwards, those with a face that is said to be made neutral by a partly filled plane, or with a warning of a field, did no better than predicting no change, and those with a gap of over 6 eV were about 1.2 eV off. The work and the dipole are unchecked. About a fifth of the library was added after this comparison: most of its magnets, ordered alloys and semimetals, every crystal of over 24 atoms, and those with Pr, Nd or a noble gas.", "properties": {"valence offset": {"bar": "missed, with a mean error in a change of 0.92 eV, against a bar of 0.35 and 1.76 for predicting no change", "least_change_taken_as_resolved": "0.95 eV"}, "conduction offset": {"bar": "missed, with a mean error in a change of 0.70 eV, against a bar of 0.35 and 1.42 for predicting no change", "least_change_taken_as_resolved": "0.95 eV"}}}, "known_limit": "Where our DFT code holds a lanthanide's 4f shell in the core, it uses pslibrary's PAW files with an added f projector. That projector was set by agreement with VASP, so a repeat in VASP isn't wholly independent.", "warnings": ["The 4f electrons of Lu are held in the core, as for a trivalent atom, by pslibrary's PAW files with an added f projector that was set by agreement with VASP.", "Only those faces of BaNb₂O₆ that have small cells were tried, so it may have one of lower energy.", "Nothing tests how far the two crystals would react in time, or whether this interface could be grown. Other faces, endings or oxygen contents can give very different values."], "caution": "Some of these results are doubtful; see the notes after them.", "substrate": {"formula": "LuNiSb", "space_group": "F-43m", "lattice_lengths_A": [6.199, 6.199, 6.199], "face": "(110)", "cells_in_the_ending": 1, "outer_planes_before_relaxing": "LuNiSb, LuNiSb at 2.2 Å", "on_the_relaxed_bare_face": "each element's outermost atom lies at a depth of 0.0 Å for Sb, 0.1 Å for Lu and 0.3 Å for Ni", "hse06_gap_eV": 0.34, "r2scan_rvv10_gap_without_spin_orbit_coupling_eV": 0.32, "spin_orbit_coupling_included": true, "bare_ionisation_energy_eV": 3.82, "bare_electron_affinity_eV": 3.48}, "film": {"formula": "BaNb2O6", "space_group": "C222_1", "lattice_lengths_A": [7.748, 12.237, 10.291], "face": "(010)", "cells_in_the_ending": 1, "outer_planes_before_relaxing": "O₂, BaO₂ at 0.9 Å, BaNb₄O₂ at 1.6 Å, O₂ at 2.0 Å (the cut goes through a plane of O₄, and leaves it partly filled, with O₂)", "on_the_relaxed_bare_face": "each element's outermost atom lies at a depth of 0.0 Å for O, 1.3 Å for Ba and 1.5 Å for Nb", "note": "The lattice lengths are the unstrained crystal's, and the bare levels the strained film's.", "hse06_gap_eV": 4.34, "r2scan_rvv10_gap_without_spin_orbit_coupling_eV": 3.36, "spin_orbit_coupling_included": true, "bare_ionisation_energy_eV": 7.87, "bare_electron_affinity_eV": 3.53}, "fit": "1 cell of BaNb₂O₆(010) on 3 of LuNiSb(110), with [100] along [1-1-2], in 81.5 Å² and 207 atoms; the film is strained by +4.3% and −2.0% in the plane and −1.0% along its normal", "values": {"valence_offset_eV": -4.06, "conduction_offset_eV": -0.06, "work_of_separation_J_per_m2": 1.31, "shortest_distance_across_A": 1.98, "interface_dipole_eV": -0.01, "alignment": "between types I and II, as the two conduction edges are nearly level"}, "standard_errors": {}, "definitions": {"valence_offset_eV": "The film's valence edge less the substrate's.", "conduction_offset_eV": "The film's conduction edge less the substrate's.", "work_of_separation_J_per_m2": "The energy to part the interface into two relaxed slabs, with the film still strained.", "shortest_distance_across_A": "The shortest distance between an atom of the substrate and one of the film.", "interface_dipole_eV": "How far joining raises the film's levels against the substrate's, from where a common vacuum level puts them."}, "search": ["the learned potential PET-MAD, with D3's dispersion, relaxed 32 placings, and has a work of separation of 1.40 J/m² for this one", "LuNiSb ends, before relaxing and in one cell of its face, in LuNiSb, LuNiSb at 2.2 Å", "BaNb₂O₆ ends, before relaxing and in one cell of its face, in O₂, BaO₂ at 0.9 Å, BaNb₄O₂ at 1.6 Å, O₂ at 2.0 Å (the cut goes through a plane of O₄, and leaves it partly filled, with O₂)", "BaNb₂O₆ is chiral, and the search may have laid it in either hand"], "other_endings": [], "bonding": "shortest distance across 1.98 Å (O–Ni, the film's atom first); contacts within 1.17 times their covalent radii and 0.7 Å of both atoms' shortest: O–Ni 2.5 per nm² at 1.98–2.01 Å, O–Lu 6.1 per nm² at 2.08–2.26 Å, Ba–Sb 1.2 per nm² at 3.25 Å, Nb–Sb 2.5 per nm² at 3.35–3.45 Å, Ba–Ni 1.2 per nm² at 3.48 Å", "structure": {"cell_A": [[4.383, 6.199, 0.0], [-8.766, 6.199, 0.0], [0.0, 0.0, 56.0]], "symbols": "Lu Ni Sb Lu Ni Sb Lu Ni Sb Lu Ni Sb Lu Ni Sb Lu Ni Sb Lu Ni Sb Lu Ni Sb Lu Ni Sb Lu Ni Sb Lu Ni Sb Lu Ni Sb Lu Ni Sb Lu Ni Sb Lu Ni Sb Lu Ni Sb Lu Ni Sb Lu Ni Sb Lu Ni Sb Lu Ni Sb Lu Ni Sb Lu Ni Sb Lu Ni Sb Lu Ni Sb Lu Ni Sb Lu Ni Sb Lu Ni Sb Lu Ni Sb Lu Ni Sb Lu Ni Sb Lu Ni Sb Lu Ni Sb Lu Ni Sb O O Ba O O O O Ba Nb Nb Nb Nb O O O O O O O O O O O O Nb Nb Nb Nb Ba O O O O Ba O O O O Ba O O O O Ba Nb Nb Nb Nb O O O O O O O O O O O O Nb Nb Nb Nb Ba O O O O Ba O O O O Ba O O O O Ba Nb Nb Nb Nb O O O O O O O O O O O O Nb Nb Nb Nb Ba O O O O Ba O O", "substrate_atoms": 99, "positions_from_the_learned_potential_A": [[-4.38, 6.21, 7.17], [-2.19, 10.8, 7.32], [-4.38, 9.32, 7.08], [-2.19, 9.29, 9.35], [-4.38, 7.73, 9.37], [-2.19, 6.21, 9.36], [-4.38, 6.19, 11.56], [-2.19, 10.85, 11.55], [-4.38, 9.29, 11.56], [-2.19, 9.3, 13.74], [-4.38, 7.75, 13.74], [-2.19, 6.2, 13.74], [-4.38, 12.4, 15.94], [-2.19, 10.85, 15.94], [-4.38, 9.3, 15.94], [-2.19, 9.3, 18.13], [-4.38, 7.75, 18.13], [-2.19, 6.2, 18.13], [-4.38, 6.2, 20.32], [-2.19, 10.85, 20.32], [-4.38, 9.3, 20.32], [-2.19, 9.3, 22.51], [-4.38, 7.75, 22.51], [-2.19, 6.2, 22.51], [-4.38, 6.21, 24.73], [-2.19, 10.84, 24.72], [-4.36, 9.28, 24.72], [-2.21, 9.32, 27.0], [-4.36, 7.7, 26.99], [-2.19, 6.22, 26.91], [-4.13, 6.24, 29.62], [-6.51, 4.73, 29.22], [-4.43, 9.26, 29.2], [0.0, 0.01, 7.17], [2.19, 4.6, 7.32], [-0.0, 3.12, 7.08], [-6.57, 9.29, 9.35], [-0.0, 1.53, 9.37], [-6.57, 6.21, 9.36], [-4.38, 12.39, 11.56], [2.19, 4.65, 11.55], [-0.0, 3.09, 11.56], [-6.57, 9.3, 13.74], [0.0, 1.55, 13.74], [-6.57, 6.2, 13.74], [-0.0, 6.2, 15.94], [2.19, 4.65, 15.94], [0.0, 3.1, 15.94], [-6.57, 9.3, 18.13], [0.0, 1.55, 18.13], [-6.57, 6.2, 18.13], [0.0, 0.0, 20.32], [2.19, 4.65, 20.32], [0.0, 3.1, 20.32], [-6.57, 9.3, 22.51], [-0.0, 1.55, 22.51], [-6.57, 6.2, 22.51], [-4.38, 12.38, 24.7], [2.19, 4.65, 24.69], [0.01, 3.1, 24.66], [-6.54, 9.29, 26.89], [0.03, 1.54, 26.77], [-6.5, 6.2, 26.93], [-4.39, 12.37, 28.9], [2.16, 4.63, 28.97], [-0.02, 3.15, 28.89], [0.0, 6.21, 7.17], [-2.19, 4.6, 7.32], [-4.38, 3.12, 7.08], [-2.19, 3.09, 9.35], [-0.0, 7.73, 9.37], [2.19, 6.21, 9.36], [-0.0, 6.19, 11.56], [-2.19, 4.65, 11.55], [-0.0, 9.29, 11.56], [-2.19, 3.1, 13.74], [-0.0, 7.75, 13.74], [2.19, 6.2, 13.74], [-4.38, 6.2, 15.94], [-2.19, 4.65, 15.94], [-0.0, 9.3, 15.94], [-2.19, 3.1, 18.13], [-0.0, 7.75, 18.13], [2.19, 6.2, 18.13], [0.0, 6.2, 20.32], [-2.19, 4.65, 20.32], [-0.0, 9.3, 20.32], [-2.19, 3.1, 22.51], [0.0, 7.75, 22.51], [2.19, 6.2, 22.51], [-0.01, 6.21, 24.71], [-2.2, 4.67, 24.66], [-0.03, 9.3, 24.7], [-2.19, 3.08, 26.79], [-0.03, 7.76, 26.9], [2.12, 6.22, 26.89], [-0.04, 6.42, 29.38], [-2.12, 4.56, 28.88], [-4.33, 3.23, 29.07], [-0.89, 5.81, 48.91], [-2.65, 11.1, 48.92], [-1.76, 8.45, 47.65], [1.27, 3.69, 47.6], [-0.42, 0.81, 47.6], [-1.56, 3.51, 47.5], [-6.34, 7.2, 47.5], [-3.95, 5.35, 46.92], [-6.0, 9.0, 46.94], [-1.91, 1.71, 46.95], [-0.2, 5.1, 47.46], [-7.7, 5.62, 47.46], [-4.74, 10.39, 47.31], [1.21, 6.52, 47.32], [-3.99, 7.99, 46.28], [0.46, 8.91, 46.28], [-1.47, 6.21, 46.35], [-2.06, 10.7, 46.36], [-6.2, 9.04, 45.12], [-1.71, 1.67, 45.12], [0.15, 4.54, 45.16], [-8.05, 6.17, 45.14], [-2.76, 4.52, 44.62], [-5.15, 6.19, 44.61], [-4.2, 7.97, 44.38], [-3.7, 2.75, 44.38], [-1.16, 5.64, 44.43], [-6.74, 5.07, 44.43], [2.62, 5.36, 44.06], [-3.63, 9.79, 44.11], [0.11, 7.12, 44.11], [-2.69, 7.14, 43.66], [-0.83, 9.76, 43.66], [0.42, 2.26, 43.58], [-2.56, 2.62, 42.73], [-5.34, 8.08, 42.72], [-0.93, 4.98, 42.66], [-6.97, 5.72, 42.65], [-3.95, 5.35, 41.78], [3.55, 6.67, 41.69], [1.7, 4.03, 41.69], [0.77, 6.7, 41.28], [-4.28, 10.2, 41.27], [-1.77, 8.46, 41.1], [-8.04, 5.73, 40.97], [0.13, 4.97, 40.97], [-2.15, 1.9, 41.0], [-5.76, 8.81, 41.01], [-7.19, 7.63, 40.74], [-0.71, 3.07, 40.74], [-6.19, 4.88, 40.24], [-1.71, 5.82, 40.24], [-3.59, 3.12, 40.27], [-4.32, 7.58, 40.26], [-3.91, 12.0, 39.07], [0.4, 4.9, 39.07], [2.28, 7.59, 39.05], [-5.8, 9.31, 39.05], [-0.61, 7.66, 38.57], [-2.9, 9.24, 38.57], [-6.45, 4.94, 38.34], [-1.45, 5.76, 38.33], [-3.55, 2.62, 38.31], [-4.37, 8.09, 38.31], [0.42, 2.26, 38.22], [-5.8, 6.66, 38.03], [-2.09, 4.03, 38.05], [-4.88, 4.03, 37.61], [-3.02, 6.67, 37.61], [2.62, 5.35, 37.53], [-0.37, 5.72, 36.67], [-3.14, 11.18, 36.67], [1.26, 8.08, 36.6], [-4.78, 8.82, 36.59], [-1.85, 8.49, 35.73], [1.3, 3.63, 35.6], [-0.56, 0.93, 35.56], [-1.47, 3.58, 35.1], [-6.66, 7.25, 35.33], [-3.88, 5.22, 35.3], [-5.86, 8.91, 35.01], [-2.12, 1.79, 34.92], [-0.07, 5.0, 34.96], [-7.83, 5.71, 34.94], [-4.96, 10.72, 34.7], [1.41, 6.17, 34.65], [-4.14, 7.81, 34.29], [0.35, 8.8, 34.15], [-1.54, 6.18, 34.24], [-6.34, 4.75, 34.15], [-6.07, 8.91, 33.04], [-1.92, 1.79, 32.94], [0.02, 4.65, 32.9], [-7.97, 6.26, 33.02], [-2.69, 4.34, 32.32], [-5.06, 6.49, 31.68], [-4.24, 8.12, 32.44], [0.62, 8.82, 32.29], [-1.48, 5.77, 32.26], [-6.65, 5.05, 32.04], [2.66, 5.32, 32.34], [-3.68, 9.93, 32.14], [0.19, 7.0, 31.58], [-2.51, 7.46, 32.25], [-0.91, 9.85, 32.0], [0.43, 2.29, 31.99], [-1.96, 5.93, 30.29], [-7.44, 5.92, 30.49]], "relaxed_positions_A": [[-4.38, 6.21, 7.17], [-2.19, 10.8, 7.32], [-4.38, 9.32, 7.08], [-2.19, 9.29, 9.35], [-4.38, 7.73, 9.37], [-2.19, 6.21, 9.36], [-4.38, 6.19, 11.56], [-2.19, 10.85, 11.55], [-4.38, 9.29, 11.56], [-2.19, 9.3, 13.74], [-4.38, 7.75, 13.74], [-2.19, 6.2, 13.74], [-4.38, 12.4, 15.94], [-2.19, 10.85, 15.94], [-4.38, 9.3, 15.94], [-2.19, 9.3, 18.13], [-4.38, 7.75, 18.13], [-2.19, 6.2, 18.13], [-4.38, 6.2, 20.32], [-2.19, 10.85, 20.32], [-4.38, 9.3, 20.32], [-2.19, 9.3, 22.51], [-4.38, 7.75, 22.51], [-2.19, 6.2, 22.51], [-4.38, 6.2, 24.71], [-2.19, 10.83, 24.71], [-4.36, 9.28, 24.71], [-2.22, 9.31, 26.99], [-4.36, 7.69, 26.97], [-2.19, 6.21, 26.9], [-4.15, 6.26, 29.57], [-6.49, 4.71, 29.24], [-4.45, 9.28, 29.15], [0.0, 0.01, 7.17], [2.19, 4.6, 7.32], [-0.0, 3.12, 7.08], [-6.57, 9.29, 9.35], [-0.0, 1.53, 9.37], [-6.57, 6.21, 9.36], [-4.38, 12.39, 11.56], [2.19, 4.65, 11.55], [-0.0, 3.09, 11.56], [-6.57, 9.3, 13.74], [0.0, 1.55, 13.74], [-6.57, 6.2, 13.74], [0.0, 6.2, 15.94], [2.19, 4.65, 15.94], [0.0, 3.1, 15.94], [-6.57, 9.3, 18.13], [0.0, 1.55, 18.13], [-6.57, 6.2, 18.13], [0.0, 0.0, 20.32], [2.19, 4.65, 20.32], [0.0, 3.1, 20.32], [-6.57, 9.3, 22.51], [0.0, 1.55, 22.51], [-6.57, 6.2, 22.51], [-4.38, 12.38, 24.7], [2.19, 4.65, 24.69], [0.01, 3.1, 24.66], [-6.54, 9.27, 26.85], [0.01, 1.53, 26.77], [-6.49, 6.18, 26.92], [-4.37, 12.36, 28.87], [2.15, 4.63, 28.94], [-0.02, 3.2, 28.86], [0.0, 6.21, 7.17], [-2.19, 4.6, 7.32], [-4.38, 3.12, 7.08], [-2.19, 3.09, 9.35], [-0.0, 7.73, 9.37], [2.19, 6.21, 9.36], [-0.0, 6.19, 11.56], [-2.19, 4.65, 11.55], [-0.0, 9.29, 11.56], [-2.19, 3.1, 13.74], [0.0, 7.75, 13.74], [2.19, 6.2, 13.74], [-4.38, 6.2, 15.94], [-2.19, 4.65, 15.94], [0.0, 9.3, 15.94], [-2.19, 3.1, 18.13], [0.0, 7.75, 18.13], [2.19, 6.2, 18.13], [0.0, 6.2, 20.32], [-2.19, 4.65, 20.32], [0.0, 9.3, 20.32], [-2.19, 3.1, 22.51], [0.0, 7.75, 22.51], [2.19, 6.2, 22.51], [-0.02, 6.2, 24.7], [-2.2, 4.67, 24.67], [-0.04, 9.29, 24.69], [-2.21, 3.08, 26.79], [-0.04, 7.75, 26.9], [2.1, 6.22, 26.9], [-0.08, 6.42, 29.37], [-2.13, 4.56, 28.9], [-4.34, 3.25, 29.02], [-0.86, 5.79, 48.89], [-2.62, 11.08, 48.89], [-1.74, 8.43, 47.63], [1.3, 3.67, 47.58], [-0.39, 0.79, 47.58], [-1.54, 3.49, 47.48], [-6.32, 7.18, 47.48], [-3.93, 5.33, 46.89], [-5.97, 8.98, 46.92], [-1.89, 1.69, 46.93], [-0.18, 5.07, 47.44], [-7.67, 5.6, 47.44], [-4.71, 10.37, 47.29], [1.24, 6.5, 47.3], [-3.97, 7.97, 46.26], [0.49, 8.89, 46.26], [-1.44, 6.19, 46.33], [-2.04, 10.68, 46.34], [-6.18, 9.02, 45.1], [-1.68, 1.65, 45.1], [0.17, 4.52, 45.13], [-8.03, 6.15, 45.12], [-2.73, 4.5, 44.6], [-5.12, 6.16, 44.59], [-4.17, 7.95, 44.36], [-3.68, 2.73, 44.36], [-1.14, 5.62, 44.41], [-6.71, 5.05, 44.41], [2.64, 5.34, 44.04], [-3.61, 9.77, 44.09], [0.14, 7.1, 44.09], [-2.67, 7.12, 43.64], [-0.81, 9.74, 43.64], [0.45, 2.24, 43.56], [-2.54, 2.6, 42.71], [-5.31, 8.06, 42.7], [-0.91, 4.96, 42.64], [-6.95, 5.7, 42.63], [-3.93, 5.33, 41.76], [3.58, 6.65, 41.67], [1.72, 4.01, 41.67], [0.79, 6.68, 41.26], [-4.25, 10.17, 41.24], [-1.75, 8.43, 41.08], [-8.02, 5.71, 40.95], [0.16, 4.95, 40.95], [-2.13, 1.88, 40.98], [-5.73, 8.79, 40.99], [-7.16, 7.6, 40.71], [-0.69, 3.05, 40.72], [-6.17, 4.86, 40.22], [-1.69, 5.8, 40.22], [-3.56, 3.1, 40.25], [-4.3, 7.56, 40.24], [-3.89, 11.98, 39.05], [0.42, 4.88, 39.05], [2.3, 7.57, 39.03], [-5.77, 9.29, 39.03], [-0.59, 7.64, 38.55], [-2.88, 9.22, 38.54], [-6.43, 4.92, 38.32], [-1.43, 5.74, 38.31], [-3.52, 2.59, 38.29], [-4.34, 8.07, 38.29], [0.45, 2.24, 38.19], [-5.77, 6.64, 38.01], [-2.07, 4.01, 38.02], [-4.86, 4.0, 37.59], [-3.0, 6.65, 37.59], [2.64, 5.33, 37.51], [-0.35, 5.7, 36.65], [-3.12, 11.16, 36.64], [1.29, 8.06, 36.58], [-4.75, 8.8, 36.57], [-1.84, 8.48, 35.63], [1.33, 3.61, 35.6], [-0.55, 0.91, 35.57], [-1.43, 3.56, 35.1], [-6.64, 7.23, 35.33], [-3.85, 5.2, 35.19], [-5.85, 8.9, 34.97], [-2.09, 1.77, 34.88], [-0.05, 5.0, 34.9], [-7.8, 5.7, 34.9], [-4.94, 10.7, 34.69], [1.46, 6.14, 34.63], [-4.13, 7.8, 34.27], [0.39, 8.78, 34.14], [-1.5, 6.16, 34.21], [-6.32, 4.72, 34.14], [-6.05, 8.9, 33.02], [-1.89, 1.75, 32.92], [0.05, 4.63, 32.88], [-7.96, 6.24, 33.0], [-2.69, 4.33, 32.3], [-5.02, 6.49, 31.64], [-4.2, 8.11, 32.4], [0.64, 8.8, 32.26], [-1.47, 5.76, 32.19], [-6.63, 5.04, 31.96], [2.67, 5.31, 32.31], [-3.67, 9.94, 32.09], [0.22, 6.99, 31.52], [-2.47, 7.48, 32.25], [-0.87, 9.81, 31.97], [0.45, 2.27, 31.94], [-2.04, 6.01, 30.28], [-7.43, 5.96, 30.46]], "largest_force_eV_per_A": 0.076}, "notes_on_the_results": {"warnings": ["BaNb₂O₆'s bare levels, and so the dipole, are those of its partly filled plane, and may be far from a real surface's. So may the line-up, where the crystals hardly bond.", "The joined cell has rearranged, moving an atom of O in BaNb₂O₆ by 1.6 Å, and another search could end elsewhere.", "In the joined cell, through much of the slab of BaNb₂O₆, some distances between neighbours have changed by about 0.3 Å beyond any strain, so it may no longer have the structure that is named."]}, "run_times": ["structure search with the learned potential PET-MAD and D3 (207 atoms): 618 s on 16 vCPUs (AMD EPYC).", "r²SCAN+rVV10 potentials and edges of a bulk crystal in our DFT code (3 atoms): 5 s on 16 vCPUs (AMD EPYC).", "HSE06 band edges of a bulk crystal in our DFT code (3 atoms): 75 s on 16 vCPUs (AMD EPYC).", "r²SCAN+rVV10 potentials and edges of a bulk crystal in our DFT code (36 atoms): 14 s on 16 vCPUs (AMD EPYC).", "HSE06 band edges of a bulk crystal in our DFT code (36 atoms): 18 s on 60 vCPUs (AMD EPYC).", "r²SCAN+rVV10 relaxation of a slab in our DFT code, 3 runs (99 to 207 atoms): 812 to 6,939 s each on 16 vCPUs (AMD EPYC, Intel Xeon).", "r²SCAN+rVV10 single point of a slab in our DFT code, 2 runs (99 to 207 atoms): 567 to 6,264 s each on 16 vCPUs (AMD EPYC).", "r²SCAN+rVV10 relaxation of a slab in our DFT code (108 atoms): 75 s on 16 vCPUs (AMD EPYC).", "r²SCAN+rVV10 single point of a slab in our DFT code (108 atoms): 53 s on 16 vCPUs (AMD EPYC)."]}